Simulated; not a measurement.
{"reaction": "Ru(C2H5)Cp(CO)2 + Si(OH)(NH2)3 → Ru(OSi(NH2)3)Cp(CO)2 + C2H6", "site": "Si(OH)(NH2)3 stands for a silanol on nitride. The surface is silicon nitride.", "what": "Exchange. It breaks Ru–C and H–O, and makes Ru–O and H–C.", "abbreviations": {"Cp": "cyclopentadienyl, C5H5"}, "about": "In area-selective deposition, unwanted growth often starts at a few sites or flaws of the surface that should stay bare. This is one first reaction at such a site, of a precursor, a fragment of one, an inhibitor, a co-reactant or a by-product. The second reactant is a small molecule that stands for one site of a surface, and its other groups only cap the bonds that would go on into the solid. It's free in the gas, so it lacks the solid's stiffness, crowding and neighbouring sites, and a cap that bends round and binds can set a value or a trend. Each molecule is taken as a monomer, though some dimerise, as many of Al's do. The entropies and rates are those of two free molecules, so they don't give a chance of sticking to a surface. The reaction was listed by rule, so the same pair may react faster in another way, and its molecules may never have been made. A complex may be held by a cap, and needn't be the lowest. Formulas show which atoms were joined at the start, and no multiple bonds.", "method": {"program": "PySCF 2.15.1, in Gaussian basis sets with density fitting. Elements beyond Kr have scalar-relativistic core potentials, and lighter ones no relativity.", "search": "The learned potential OrbMol-v2 searched each molecule's shapes, conformers and spins. It sought the path from random guesses with the bonds half made, and by drawing the free molecules together, and followed each saddle down on both sides. Isomers of one complex are taken to interconvert freely.", "structures": "The lowest few forms of each molecule and the lowest path's saddles were relaxed in ωB97X-D3(BJ), in def2-TZVP with def2-SVP on C and H. So were that path's intermediates, and the reactants' complex and the deepest one where the potential binds them by over 34 kJ/mol, in one whole spin. That functional also gave the harmonic vibrations (by finite differences), the dipoles, the Mayer bond orders and the Hirshfeld charges, whose free atoms are spherical, spin-restricted Hartree–Fock ones.", "energies": "Single points on those structures in def2-TZVPD, with no counterpoise correction. ωB97M-V is the main method, and each molecule has the spin that is lowest in it. Open shells are unrestricted, and so is a singlet saddle, pair's complex or molecule with a partly filled d shell, where ωB97X-D3(BJ) finds that lower. Those states were tested for stability only in that functional, from which the others start. The d⁰ molecules of Cr, Ru and Os were tested too, unless a doubt says otherwise, but are taken as open shells only where all four functionals prefer that by 8 kJ/mol or more, since exact exchange favours it. Other singlet molecules are restricted and untested. r²SCAN has no exact exchange, and usually puts barriers too low. Spin–orbit coupling is left out, but for the levels of free O, OH and halogen atoms, which are from separate first-order PBE0 runs in our DFT code.", "thermal_terms": "Ideal gases at 1 bar, of rigid rotors with unscaled harmonic vibrations, each in one conformer. The entropy of modes under about 100 cm⁻¹ is damped by Grimme's formula. All the methods share these terms.", "rates": "Transition-state theory from the free reactants over each saddle, with Eckart's tunnelling. That is in series with their meeting, as hard spheres 5 Å across, and with the products' parting, by detailed balance with such a meeting (or for a single product, with its falling apart at kT/h). They're forward rates, in the limit of high pressure, with any complex in a steady state. An error of 10 kJ/mol changes one eightfold at 300 °C. The shared entropies' error can be tenfold too, and isn't in the spread.", "starts": "The second search also started from saddles that further searches had found on the potential, mostly by starting from the same molecule's at other sites."}, "known_errors": ["Against measurements on small molecules, ωB97M-V missed three of our five marks. Its reaction enthalpies are off by 7 kJ/mol on average (8%) in 27 cases with no transition metal, which passed, and by 20 (24%) in 14 with one, which missed. Its 16 rates of abstraction are off threefold on average, which passed. Its 12 other rates are off twentyfold, and their changes between like cases by 106%, which missed. The worst are its only two of transition metals: Ti(NMe2)4 with NH3 is ten million times too slow, for no known reason, and Fe(CO)4 with H2, which changes spin, 20,000 times too fast. Its 20 activation energies are off by 7 kJ/mol (42%), which missed. In that order CCSD(T), which lacks that Ti case, is off by 6%, 16%, elevenfold, eightfold and 21%. Four more cases have no calculated rate. Nearly all the rates are of silanes and germanes, and none is of Mo, W, Ru, Rh or Ir, nor of an exchange between centres, a silylation, an addition to an oxo or a transfer of O.", "In 47 random cases with a rate, most of them small, a separate search from other random starts gave one over ten times higher in 1 (2%), by 300,000 times, and over ten times lower in 2.", "DFT refines only the potential's lowest saddle for a stage, unless that fails. ", "No site's model was checked against a measurement on a surface. So a small difference between two sites may be chance."], "molecules": {"Ru(C2H5)Cp(CO)2": {"spin": "singlet", "reacting_bonds": ["Ru–C 2.13 Å, order 0.91"], "charges_e": ["Ru +0.33"], "dipole_D": 2.94, "symmetry_number": 1}, "Si(OH)(NH2)3": {"spin": "singlet", "reacting_bonds": ["H–O 0.96 Å, order 0.94"], "dipole_D": 1.44, "symmetry_number": 1}, "Ru(OSi(NH2)3)Cp(CO)2": {"spin": "singlet", "reacting_bonds": ["Ru–O 2.04 Å, order 0.67"], "charges_e": ["Ru +0.41"], "dipole_D": 3.59, "symmetry_number": 1}, "C2H6": {"spin": "singlet", "reacting_bonds": ["H–C 1.10 Å, order 0.98"], "dipole_D": 0.0, "symmetry_number": 6}}, "reaction_enthalpy_at_298_K_kJ_mol": {"ωB97M-V": -3.1, "PW6B95-D3(BJ)": -5.4, "PBE0-D3(BJ)": 6.1, "r²SCAN-D4": -3.2, "range": "11.5 kJ/mol, of values near zero", "signs": "differ"}, "of_which_zero_point_kJ_mol": -1.6, "reaction_entropy_at_298_K_J_mol_K": -33.7, "ωB97M-V_reaction_free_energy_at_1_bar_kJ_mol": {"100 °C": 10.1, "200 °C": 14.6, "300 °C": 19.2, "400 °C": 24.0}, "paths": [{"whole_spin": "singlet", "tries": 250, "path": "The lowest that one search found. A lower one may exist.", "another_search": "Those tries were in two searches, and the other's path is 3.3 powers of ten slower at 300 °C in ωB97M-V.", "stages": [{"saddle_between": "the reactants' complex and the products' complex, by descents on the potential, whose saddle is like this one", "imaginary_mode_cm-1": "1424i", "enthalpy_over_the_free_reactants_at_298_K_kJ_mol": {"ωB97M-V": 153.3, "PW6B95-D3(BJ)": 152.7, "PBE0-D3(BJ)": 137.4, "r²SCAN-D4": 128.0, "range": "25.3 kJ/mol, 18% of their mean size", "signs": "agree"}, "of_which_zero_point_kJ_mol": -4.7, "entropy_at_298_K_J_mol_K": -214.4, "parting": ["Ru–C 2.32 Å, order 0.52", "H–O 1.26 Å, order 0.37"], "forming": ["Ru–O 2.20 Å, order 0.31", "H–C 1.43 Å, order 0.41"], "other_bonds_between_the_two": ["Ru–N 2.17 Å, order 0.42", "Ru–H 1.88 Å, order 0.15"], "charge_on_the_first_reactants_atoms_e": 0.0, "structure_Å": "Ru 0.00 0.00 0.00; C 2.04 1.10 0.01; H 1.89 1.62 -0.94; H 2.34 1.93 0.69; C 3.20 0.11 -0.09; H 3.40 -0.40 0.87; H 3.01 -0.67 -0.84; H 4.14 0.61 -0.39; C -2.04 -3.23 0.84; H -1.98 -4.32 0.89; C -2.41 -2.36 1.95; H -2.70 -2.71 2.95; C -2.39 -1.07 1.52; H -2.63 -0.18 2.11; C -1.95 -1.03 0.11; H -2.60 -0.45 -0.56; C -1.81 -2.46 -0.25; H -1.56 -2.82 -1.25; C 0.25 -0.73 -1.67; O 0.45 -1.19 -2.70; C -0.86 1.48 -0.75; O -1.42 2.38 -1.19; N -0.05 -1.35 3.94; H -0.96 -1.73 3.74; H 0.03 -1.01 4.89; Si 0.82 -0.57 2.72; N 0.80 -1.59 1.23; H 1.71 -1.96 0.97; H 0.14 -2.36 1.23; N 2.39 -0.32 3.32; H 2.83 -0.92 3.99; H 2.91 0.53 3.15; O 0.29 0.81 2.02; H 1.12 1.03 1.11"}]}], "rates": {"°C": [100, 200, 300, 400], "log10_rate_constant_cm3_per_molecule_and_s": {"ωB97M-V": [-38.4, -34.1, -31.2, -29.1], "PW6B95-D3(BJ)": [-38.3, -34.0, -31.1, -29.1], "PBE0-D3(BJ)": [-36.2, -32.4, -29.8, -27.9], "r²SCAN-D4": [-34.9, -31.3, -28.9, -27.1], "range": [3.5, 2.8, 2.3, 2.0]}, "ωB97M-V_log10_chance_per_collision": [-28.8, -24.6, -21.7, -19.7], "ωB97M-V_limited_at_300_°C_by": "a saddle", "ωB97M-V_tunnelling_factor_at_the_highest_saddle": [5.5, 2.5, 1.8, 1.5]}, "doubts": ["Some of these results are doubtful; see the notes after them."], "notes_on_the_results": {"doubts": ["The highest saddle is also held by another of the model's groups (Ru–N 2.17 Å, order 0.42). Unless that is a neighbouring group of the site itself, a surface may not offer it, so the saddle may lie too low."]}, "run_times": ["search over shapes, conformers and spins, with the learned potential OrbMol-v2, 3 runs (8 to 22 atoms): 12 to 219 s each on 4 vCPUs (AMD EPYC, Intel Xeon).", "ωB97X-D3(BJ) relaxations and vibrations, and single points in four functionals, in PySCF, 2 runs (12 to 22 atoms): 212 to 4,046 s each on 8 vCPUs (AMD EPYC).", "search over shapes, conformers and spins, with the learned potential OrbMol-v2 (26 atoms): 371 s on 16 vCPUs (AMD EPYC).", "ωB97X-D3(BJ) relaxations and vibrations, and single points in four functionals, in PySCF (26 atoms): 8,384 s on 16 vCPUs (AMD EPYC).", "ωB97X-D3(BJ) relaxations and vibrations, and single points in four functionals, in PySCF (8 atoms): 34 s on 4 vCPUs (AMD EPYC).", "search for a reaction's path, with the learned potential OrbMol-v2, 2 runs (34 atoms): 3,551 to 4,119 s each on 16 vCPUs (AMD EPYC).", "ωB97X-D3(BJ) saddle search and vibrations, and single points in four functionals, in PySCF, 2 runs (34 atoms): 6,285 to 6,684 s each on 32 vCPUs (AMD EPYC, Intel Xeon)."]}